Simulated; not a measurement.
{"series": "Pairs of a vacancy of As with a defect on a site of As in zinc-blende GaAs, at the charge +2", "what_changes": "the partner", "about": "These values are gathered from the members' own records, and the series may have further members that aren't given here. A pair of members is compared in the methods that have both. The methods disagree on it if two put it in opposite orders, each by more than any stated margin, and it's otherwise too close to tell if one is within that margin. Signs are counted likewise. A percentage is null where the mean size is within the margin. Agreement between methods doesn't show that they're right.", "quantities": [{"quantity": "the relaxation volume with the Fermi level tied to the conduction band's edge, in Å³", "methods_and_checks": ["Plane-wave PAW DFT, from supercells' stresses, with each method on its own lattice. Against measurements, and as a share of their mean size, HSE06 missed the volumes of 12 dopants in Si, Ge, GaAs and diamond by 20% on average, the pressure shifts of 16 levels in Si, Ge, GaAs and InP by 19%, and the traceless dipoles of 6 defects in Si and diamond by 26%, with every clear sign right. Most of those levels' shifts are largely the band's own. No other host was checked, and so no oxide or nitride."], "members": [{"member": "C on a site of As", "HSE06": 32.3, "DD-r²SCAN": 31.0, "r²SCAN": 30.1}, {"member": "Si on a site of As", "HSE06": 59.3, "DD-r²SCAN": 56.9, "r²SCAN": 56.1}], "agreement": {"margin": 0.7, "all methods": {"on_each_member's_sign": {"agree": 2, "disagree": 0}, "on_each_pair's_order": {"agree": 1, "disagree": 0}}, "DD-r²SCAN against HSE06": {"on_each_member's_sign": {"agree": 2, "disagree": 0}, "on_each_pair's_order": {"agree": 1, "disagree": 0}, "mean_difference": -1.85, "mean_absolute_difference_as_percent_of_the_mean_size": 4.0, "mean_absolute_difference_in_changes_between_members_as_percent_of_their_mean_size": 4.1}, "r²SCAN against HSE06": {"on_each_member's_sign": {"agree": 2, "disagree": 0}, "on_each_pair's_order": {"agree": 1, "disagree": 0}, "mean_difference": -2.7, "mean_absolute_difference_as_percent_of_the_mean_size": 5.9, "mean_absolute_difference_in_changes_between_members_as_percent_of_their_mean_size": 3.7}}}]}